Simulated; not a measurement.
{"formula": "Cs5Pt2At", "space_group": "I4/mcm", "property": "orbital make-up of the electronic states", "method": {"name": "r²SCAN, with Löwdin's projections of the states", "program": "our DFT code", "known_error": "In our tests on 61 crystals, our DFT code and VASP agreed within 0.05 eV on a centre and 1 point on a share nine times in ten, but another choice of orbitals often changes a share by 10 to 60% of itself, and typically moves a centre by 0.1 eV, or by 0.3 for an early metal's d and 0.7 for a metal's p."}, "notes": ["Our DFT code projects the states on free atoms' orbitals, made orthogonal by Löwdin's method, and our own script averages over energy, so counts and shares are approximate.", "A shell's centre is the mean energy of the middle 80% of its filled states, over all its element's atoms, and its marks are the means around their 10% and 90% points. Its count includes its share of the bonds, so a formally empty shell has one too.", "Energies are from the valence-band top, and states are counted down to −12 eV, or −17 for Cs 5p and At 6p. A shell may have gaps between its marks, so its centre is a mean and needn't be a level. Weight in a distant band can pull a mark far out, and the centre too.", "The shares of the highest filled and the lowest empty state are means over any states that are degenerate with them. Those within 0.3 eV can differ, since a flatter band nearby can outweigh that state.", "The empty d shell of Cs isn't projected on, so the other atoms' shares take in part of that weight.", "These states are calculated without spin–orbit coupling, which would split At 6p, Cs 5p and Pt 5d, and could mix or swap the make-up of the band edges.", "The remaining notes are on the crystal's structure and ground state.", "Nearly all the compounds of At from which the hull is built are copies of like elements' compounds, so a missing competing phase is likelier than usual.", "Spin–orbit coupling, left out unless a result names it, is strong in At. In our r²SCAN tests it raised four astatides' formation energies by 0.2 eV per At atom, lowered KAtF₄'s by as much, and narrowed the astatides' gaps by up to 0.9 eV.", "The ground state's two gaps alone don't show whether spin–orbit coupling has inverted the bands.", "In an intermetallic compound, boride, carbide or silicide of a transition metal, the gap in r²SCAN can be too wide as well as too narrow.", "With spin–orbit coupling a gap in r²SCAN is usually too narrow, unless the bands are inverted, so it needn't be nearer the real one than the gap without."], "caution": "Some of these results are doubtful; see the notes after them.", "values": {"filled_shells": {"Cs 5p": {"electrons_per_atom": 6.0, "centre_eV": -9.05, "lower_mark_eV": -9.5, "upper_mark_eV": -8.7}, "Pt 5d": {"electrons_per_atom": 9.7, "centre_eV": -0.28, "lower_mark_eV": -0.5, "upper_mark_eV": -0.1}, "At 6p": {"electrons_per_atom": 5.7, "centre_eV": -2.74, "lower_mark_eV": -2.8, "upper_mark_eV": -2.6}}, "shares_within_0.3_eV_of_the_valence_band_top_percent": {"Pt 5d": 93, "the rest": 7}, "shares_within_0.3_eV_of_the_conduction_band_bottom_percent": {"At 6p": 1, "Pt 5d": 1, "the rest": 98}, "shares_of_the_highest_filled_state_percent": {"Pt 5d": 72, "the rest": 28}, "shares_of_the_lowest_empty_state_percent": {"the rest": 100}}, "structure": {"cell": {"a": 9.498, "c": 16.531}, "sites": [["Cs", "4c", 0, 0, 0], ["Cs", "16l", 0.1488, 0.6488, 0.1213], ["Pt", "8h", 0.3459, 0.8459, 0], ["At", "4a", 0, 0, 0.25]], "relaxed_in": "r²SCAN", "starting_structure": "a guess, made by putting other elements into another crystal's structure, with its cell estimated from like compounds, by learned potentials and a fit to DFT's volumes"}, "ground_state": {"method": "r²SCAN", "program": "our DFT code", "energy_above_hull_meV_per_atom": 30, "magnetic_order": "none"}, "notes_on_the_results": {"notes": ["The highest energy at which Cs 5p holds most of the states is −8.57 eV, and the next band begins 5.60 eV above that.", "The rest of the states lies in shells that aren't named, such as most elements' outer s, or in no orbital, as between the atoms. At the conduction-band bottom it is so large that the named shells are a poor description. Most metals' empty p shells aren't projected on, so their neighbours' counts and shares take in part of that weight."]}, "run_times": {"this_property": ["Our DFT code, r²SCAN single point with density of states (16 atoms, 3×3×3 k-mesh, 7×7×7 k-mesh for the density of states): 73 s on 16 vCPUs (Intel Xeon)."]}}